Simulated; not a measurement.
{"property": "segregation of a dopant, solute or vacancy to a planar fault", "host": "Ru", "host_structure": "hcp", "fault": "top of the slip by 1/3[-1 2 -1 0] on (1 0 -1 0)", "guest": "Zr on a site of Ru", "series": ["Guests on sites of Ru at the top of the slip by 1/3[-1 2 -1 0] on (1 0 -1 0) in hcp Ru"], "definition": "A segregation energy is that of the cell with the guest at a site, less that with it at the reference, 10.2 Å from the fault's middle. A negative one means that the fault binds the guest. The crystal has slipped by 0.40 of the vector, where its energy is highest, so a negative one lowers the barrier to slip.", "method": "r²SCAN, with plane waves and PAW, in a fixed periodic cell of 144 sites, in which the faults lie 21 Å apart and the guest 10.1 Å from its images. The learned potential PET-MAD, which knows no charge, relaxed 15 starts, with the guest or its neighbours pushed off each site. r²SCAN relaxed every atom, from each ideal site, keeping each start's symmetry, with each atomic plane's centre held sideways. The plane waves faded out smoothly about a cutoff of 450 eV, with Gaussian smearing of 0.2 eV, and energies are taken to zero width. It was relaxed on 4×4×1 k-points, and its energy is on 6×6×2. The DFT code's search for lower electronic states ran on each final structure, on the coarser mesh, and included magnetic ones. PBEsol and RPBE repeated the main sites as single points on r²SCAN's structures, at 360 and 360 eV. The structures were scaled by 0.996 for PBEsol and 1.011 for RPBE, which brings the pure host to that functional's own volume. There is no spin–orbit coupling, and no vibration or temperature. Neighbours are listed out to 3.22 Å, or to 1.22 times the nearest one's distance if that is more.", "known_errors": "These segregation energies haven't been checked against measurements. Wider or longer cells, or denser k-meshes, moved the energies of ten substitutional solutes in nonmagnetic elemental metals by 0.005 eV (5%) on average, and at most by 0.02. Larger cells weren't tried in compounds. A search with three times the starts and no symmetry changed one of 13 cases drawn at random, none of them an interstitial, by over 0.01 eV. That was Ni in TiN, by 0.06, which can leave its site in several directions. A metal's expansion is an estimate, corrected by the finer mesh's stress and a guessed stiffness, and can differ by 0.05 Å from its relaxed structure's.", "doubts": ["Some of these results are doubtful; see the notes after them."], "segregation_energy_on_the_site_nearest_the_fault's_middle_eV": {"r2SCAN": -0.998, "PBEsol": -1.001, "RPBE": -0.919}, "agreement": "The methods agree on the sign. They span 0.082, or 8% of their mean size.", "sites": [{"height_ang": -0.83, "segregation_energy_eV": {"r2SCAN": -0.998, "PBEsol": -1.001, "RPBE": -0.919}, "r2SCAN": {"without_the_guest": {"neighbours_ang": "1 Ru at 2.570, 4 Ru at 2.678, 2 Ru at 2.704, 2 Ru at 2.724, 2 Ru at 2.911, 2 Ru at 3.152", "bader_charge_e": 0.0}, "neighbours_ang": "1 Ru at 2.566, 2 Ru at 2.766, 2 Ru at 2.772, 1 Ru at 2.778, 1 Ru at 2.814, 1 Ru at 2.843, 1 Ru at 2.856, 2 Ru at 2.950, 2 Ru at 3.090", "move_off_the_site_ang": 0.1, "bader_charge_e": 1.62, "segregation_on_the_coarser_mesh_eV": -0.999}}, {"height_ang": -1.73, "segregation_energy_eV": {"r2SCAN": -0.608, "PBEsol": -0.6, "RPBE": -0.545}, "r2SCAN": {"without_the_guest": {"neighbours_ang": "1 Ru at 2.570, 2 Ru at 2.589, 2 Ru at 2.639, 4 Ru at 2.678, 2 Ru at 2.704", "bader_charge_e": 0.0}, "neighbours_ang": "1 Ru at 2.583, 2 Ru at 2.703, 1 Ru at 2.716, 2 Ru at 2.762, 2 Ru at 2.777, 2 Ru at 2.790, 1 Ru at 2.817", "move_off_the_site_ang": 0.13, "bader_charge_e": 1.56, "segregation_on_the_coarser_mesh_eV": -0.619}}, {"height_ang": -3.2, "segregation_energy_eV": {"r2SCAN": -0.239}, "r2SCAN": {"without_the_guest": {"neighbours_ang": "2 Ru at 2.589, 4 Ru at 2.647, 2 Ru at 2.704, 4 Ru at 2.725", "bader_charge_e": 0.01}, "neighbours_ang": "2 Ru at 2.650, 2 Ru at 2.727, 2 Ru at 2.732, 1 Ru at 2.753, 2 Ru at 2.766, 1 Ru at 2.773, 1 Ru at 2.834, 1 Ru at 2.840", "move_off_the_site_ang": 0.07, "bader_charge_e": 1.58, "segregation_on_the_coarser_mesh_eV": -0.247}}, {"height_ang": -8.68, "segregation_energy_eV": {"r2SCAN": -0.055}, "r2SCAN": {"without_the_guest": {"neighbours_ang": "6 Ru at 2.642, 2 Ru at 2.696, 4 Ru at 2.704", "bader_charge_e": 0.0}, "neighbours_ang": "4 Ru at 2.707, 2 Ru at 2.712, 6 Ru at 2.765", "move_off_the_site_ang": 0.0, "bader_charge_e": 1.57, "segregation_on_the_coarser_mesh_eV": -0.045}}, {"height_ang": 10.25, "role": "the reference", "stands_at_eV": 0.0, "r2SCAN": {"without_the_guest": {"neighbours_ang": "6 Ru at 2.642, 6 Ru at 2.705", "bader_charge_e": 0.0}, "neighbours_ang": "4 Ru at 2.705, 2 Ru at 2.710, 4 Ru at 2.767, 2 Ru at 2.774", "move_off_the_site_ang": 0.01, "bader_charge_e": 1.57}}], "relaxation_volume_at_the_reference_from_the_cell's_pressure_r2SCAN_ang3": 6.9, "clean_fault_r2SCAN": {"energy_mJ_per_m2": 1213, "expansion_along_the_normal_ang": 0.19, "volume_for_each_site_ang3": 13.62}, "perfect_crystal_r2SCAN": {"space_group": "P6_3/mmc (194)", "unstrained_cell_to_which_the_indices_refer": {"a_ang": 2.704, "b_ang": 2.704, "c_ang": 4.263, "alpha": 90.0, "beta": 90.0, "gamma": 120.0}, "bulk_modulus_at_fixed_shape_and_sites_GPa": 338}, "structures_r2SCAN": {"about": "The atoms are those nearest the guest, in Å from it, with z along the fault's normal.", "cell_ang": [[5.409, -8.525, 0.0], [5.409, 8.525, 0.0], [0.27, 0.0, 21.272]], "at_a_height_of_-0.83_ang": ["Zr 0.000 0.000 0.000", "Ru 0.248 0.000 2.554", "Ru 1.361 2.181 -1.020", "Ru 1.361 -2.181 -1.020", "Ru -1.383 2.180 -1.011", "Ru -1.383 -2.180 -1.011", "Ru 2.777 0.000 -0.088", "Ru -2.812 0.000 -0.108", "Ru -1.376 0.000 -2.488", "Ru 1.358 0.000 -2.512", "Ru -1.102 2.233 1.581", "Ru -1.102 -2.233 1.581", "Ru 1.614 2.115 1.570", "Ru 1.614 -2.115 1.570", "Ru -2.395 0.000 2.440", "Ru 2.958 0.000 2.466", "Ru -0.011 2.118 -3.250", "Ru -0.011 -2.118 -3.250", "Ru -0.018 4.238 -0.102", "Ru -0.018 -4.238 -0.102", "Ru 0.259 2.150 3.938", "Ru 0.259 -2.150 3.938", "Ru -3.781 -2.095 1.568", "Ru -3.781 2.095 1.568", "Ru 4.046 0.000 -2.477", "Ru 2.698 2.134 -3.282", "Ru 2.698 -2.134 -3.282", "Ru -2.717 -2.132 -3.280", "Ru -2.717 2.132 -3.280", "Ru -4.073 0.000 -2.489"], "at_the_reference": ["Zr 0.000 0.000 0.000", "Ru -1.384 -2.179 0.809", "Ru -1.384 2.179 0.809", "Ru 1.384 -2.179 0.809", "Ru 1.384 2.179 0.809", "Ru 0.000 -2.188 -1.600", "Ru 0.000 2.188 -1.600", "Ru -1.386 0.000 -2.393", "Ru 1.386 0.000 -2.393", "Ru -2.768 0.000 -0.001", "Ru 2.769 0.000 -0.002", "Ru 1.378 0.000 2.408", "Ru -1.378 0.000 2.408", "Ru 2.695 -2.129 -1.555", "Ru 2.695 2.129 -1.555", "Ru -2.695 -2.130 -1.555", "Ru -2.695 2.130 -1.555", "Ru 0.000 -2.126 3.124", "Ru 0.000 2.126 3.124", "Ru 0.000 4.248 0.007", "Ru 0.000 -4.248 0.007", "Ru -1.355 -2.142 -3.904", "Ru -1.355 2.142 -3.904", "Ru 1.355 -2.142 -3.904", "Ru 1.355 2.142 -3.904", "Ru -2.704 -2.137 3.147", "Ru -2.704 2.137 3.147", "Ru 2.705 -2.137 3.147", "Ru 2.705 2.137 3.147", "Ru 0.000 0.000 -4.680"]}, "notes_on_the_results": {"doubts": ["The two farthest sites differ by 0.055 eV, or 6% of the largest energy near the fault, so the reference is that uncertain."]}, "run_times": ["r²SCAN relaxation of the perfect crystal, in the DFT code (2 atoms): 19 s on 8 vCPUs (AMD EPYC).", "r²SCAN single points of the perfect crystal, in the DFT code (18 atoms): 277 s on 8 vCPUs (AMD EPYC).", "r²SCAN relaxations and single points along a slip, in the DFT code (18 atoms): 1,127 s on 16 vCPUs (AMD EPYC).", "a search of a guest's sites and forms on the learned potential PET-MAD (144 atoms): 62 s on 16 vCPUs (AMD EPYC).", "r²SCAN runs of the wide cell without a guest, in the DFT code, 2 runs (144 atoms): 183 to 1,258 s each on 16 vCPUs (AMD EPYC).", "r²SCAN relaxation and single point of a guest at one site, in the DFT code, 5 runs (144 atoms): 3,889 to 5,556 s each on 16 vCPUs (AMD EPYC, Intel Xeon).", "PBEsol search for the perfect crystal's volume, in the DFT code (2 atoms): 7 s on 8 vCPUs (AMD EPYC).", "PBEsol single points on r²SCAN's structures, in the DFT code, 3 runs (144 atoms): 615 to 1,045 s each on 16 vCPUs (AMD EPYC, Intel Xeon).", "RPBE search for the perfect crystal's volume, in the DFT code (2 atoms): 9 s on 8 vCPUs (AMD EPYC).", "RPBE single points on r²SCAN's structures, in the DFT code, 3 runs (144 atoms): 532 to 994 s each on 16 vCPUs (AMD EPYC)."]}